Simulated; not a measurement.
{"material": "P-3m1 Co₂AlSi₂(01-11) on F-43m GaSb(100)", "family": "metals on semiconductors and insulators", "design": {"substrate": "GaSb", "film": "Co2AlSi2", "fit": 1}, "method": "One abrupt interface between two stoichiometric slabs in vacuum, at 0 K, with the film strained to the substrate. Indices are on the axes of each space group's standard setting. Each crystal was relaxed beforehand in r²SCAN+rVV10 in VASP. The learned potential PET-MAD ranked its faces and endings, and with D3 chose the arrangement, and but for magnetic metals and some other magnets set the film's thinning and inner displacements and each slab's far face, which DFT holds as they are. r²SCAN+rVV10 in our DFT code (PAW, 480 eV, dipole correction) relaxed up to 6 Å on each side of the interface, and the same atoms of each slab alone, for up to three pairs of endings. The values are those of the pair with the highest work of separation less the cost of its two cuts, which is the potential's less what the bare slabs gain in DFT. Band edges are those of the unstrained bulk crystals in HSE06, plus any spin–orbit shift from r²SCAN in VASP, lined up by the atoms' potentials in each slab's middle, and followed to the interface along any field there.", "check_against_measurements": {"summary": "The barriers were compared with published measurements on 249 pairs, whatever face was measured and with a pair's two barriers related by its measured gap, and were 0.45 eV off for electrons and 0.53 for holes (root mean square), with the largest misses on wide gaps. Their differences between two substrates under one metal beat predicting none, though for electrons only narrowly without the gaps of over 5 eV, but those between two metals on one substrate didn't: they were 0.44 eV off against 0.38, though 70% of those measured at 0.2 eV or more had the right sign. The works were compared with those of 62 pairs, mostly from liquid drops on ceramics or glass and then raised by 28% (the median by which the solid metals' calculated surface energies exceed their liquids' measured surface tensions), and were 0.76 J/m² too high on average, most of all on nitrides, SiC and diamond, and their differences were worse than predicting none (1.04 against 0.54 J/m²). The dipole is unchecked. Where two metals' barriers were calculated to differ by 0.65 eV or more, the measured difference was typically a third of that, so a ranking of metals is the calculation's, and may not hold in real contacts. The 25 electron barriers that were calculated at 0.6 eV or less, with 1.5 eV or more for holes, were 0.5 eV too low on average. About a fifth of the library was added after this comparison: most of its magnets, ordered alloys and semimetals, every crystal of over 24 atoms, and those with Pr, Nd or a noble gas. Eleven electron barriers with those metals, seven of them Cr's, were then 0.77 eV off, or 0.43 without Cr on BN, which was 2.2 eV too low. Three more were stopped unfinished.", "properties": {"electron barrier": {"bar": "missed, with an error in a change of substrate of 0.63 eV, against a bar of 0.40 and 1.31 for predicting no change", "least_change_taken_as_resolved": "0.65 eV"}, "hole barrier": {"bar": "missed, with an error in a change of substrate of 0.80 eV, against a bar of 0.40 and 1.71 for predicting no change", "least_change_taken_as_resolved": "0.8 eV"}}, "failed": {"a barrier's change between two metals on one substrate": "an error of 0.44 eV, against a bar of 0.40 and 0.38 for predicting no change", "work of separation": "an error in a change of 1.04 J/m², against a bar of 0.45 and 0.54 for predicting no change"}}, "known_limit": "Against measurements of liquid metals on crystals with a gap, this method's works of separation did worse than predicting no change. They are those of ideal, clean faces, and can be many times the measured ones, above all on diamond, SiC and nitrides. Our DFT code often warns that a k-mesh, which is shifted off Γ, lacks the crystal's symmetry. For 107 bulk crystals with that warning, the HSE06 gaps were within 0.1 eV of VASP's. Its effect on the slabs is untested.", "warnings": ["Nothing tests how far the two crystals would react in time, or whether this interface could be grown. Other faces, endings or oxygen contents can give very different values."], "caution": "Some of these results are doubtful; see the notes after them.", "substrate": {"formula": "GaSb", "space_group": "F-43m", "lattice_lengths_A": [6.11, 6.11, 6.11], "face": "(100)", "cells_in_the_ending": 2, "outer_planes_before_relaxing": "Sb, Ga₂ at 1.5 Å", "on_the_relaxed_bare_face": "each element's outermost atom lies at a depth of 0.0 Å for Sb and 0.8 Å for Ga", "hse06_gap_eV": 0.61, "r2scan_rvv10_gap_without_spin_orbit_coupling_eV": 0.49, "spin_orbit_coupling_included": true, "bare_ionisation_energy_eV": 4.37, "bare_electron_affinity_eV": 3.76}, "film": {"formula": "Co2AlSi2", "space_group": "P-3m1", "lattice_lengths_A": [3.884, 3.884, 4.58], "face": "(01-11)", "cells_in_the_ending": 1, "outer_planes_before_relaxing": "Si, Co at 0.4 Å, Al at 0.9 Å, Co at 1.3 Å", "on_the_relaxed_bare_face": "each element's outermost atom lies at a depth of 0.0 Å for Si, 0.2 Å for Co and 0.2 Å for Al", "note": "The lattice lengths are the unstrained crystal's, and the bare levels the strained film's.", "bare_work_function_eV": 4.76}, "fit": "5 cells of Co₂AlSi₂(01-11) on 6 of GaSb(100), with [1-213] along [001], in 112.0 Å² and 221 atoms; the film is strained by +2.0% and −0.5% in the plane and −0.6% along its normal", "values": {"electron_barrier_eV": 0.48, "hole_barrier_eV": 0.14, "work_of_separation_J_per_m2": 1.73, "shortest_distance_across_A": 2.38, "interface_dipole_eV": 0.53}, "standard_errors": {"work_of_separation_J_per_m2": 0.14, "electron_barrier_eV": 0.01, "hole_barrier_eV": 0.01, "shortest_distance_across_A": 0.01}, "definitions": {"electron_barrier_eV": "The substrate's conduction edge less the Fermi level.", "hole_barrier_eV": "The Fermi level less the substrate's valence edge.", "work_of_separation_J_per_m2": "The energy to part the interface into two relaxed slabs, with the film still strained.", "shortest_distance_across_A": "The shortest distance between an atom of the substrate and one of the film.", "interface_dipole_eV": "How far joining raises the film's levels against the substrate's, from where a common vacuum level puts them.", "standard_errors": "Rough allowances for tied endings, a field in a slab, charge in r²SCAN's bands or a semimetal's gap on the k-mesh. They aren't statistical, and leave out the method's own error."}, "search": ["the learned potential PET-MAD, with D3's dispersion, relaxed 32 placings of 2 pairs of endings, and has a work of separation of 1.86 J/m² for this one", "GaSb(100) is made neutral by a partly filled outer plane, and ends, before relaxing and in 2 cells of its face, in Sb, Ga₂ at 1.5 Å", "Co₂AlSi₂ ends, before relaxing and in one cell of its face, in Si, Co at 0.4 Å, Al at 0.9 Å, Co at 1.3 Å"], "other_endings": ["in the same DFT with GaSb ending in Ga, Sb₂ at 1.5 Å, which ranks 0.01 J/m² behind: electron barrier 0.50 eV, hole barrier 0.12 eV, dipole +0.54 eV and work of separation 1.44 J/m², with a bare ionisation energy of 4.34 eV for GaSb and Co–Ga nearest across (its joined cell's furthest atom, of Ga, moved 3.07 Å; less sure, for a rearranged joined cell, a rearranged bare slab and the start of a reaction or of mixing)", "another pair of endings ties with the first, in this ranking or in the potential's alone, so its values could have come first"], "bonding": "shortest distance across 2.38 Å (Co–Ga, the film's atom first); contacts within 1.17 times their covalent radii and 0.7 Å of both atoms' shortest: Co–Ga 8.0 per nm² at 2.38–2.60 Å, Si–Ga 2.7 per nm² at 2.47–2.68 Å, Co–Sb 4.5 per nm² at 2.52–2.73 Å, Al–Ga 2.7 per nm² at 2.67–2.81 Å, Al–Sb 2.7 per nm² at 2.70–2.99 Å, Si–Sb 0.9 per nm² at 2.79 Å", "structure": {"cell_A": [[4.32, 4.32, 0.0], [-12.961, 12.961, 0.0], [0.0, 0.0, 50.4]], "symbols": "Sb Ga Ga Sb Sb Ga Ga Sb Sb Ga Ga Sb Sb Ga Ga Sb Sb Ga Ga Sb Sb Ga Ga Sb Sb Ga Ga Sb Sb Ga Ga Sb Sb Ga Ga Sb Sb Ga Ga Sb Sb Ga Ga Sb Sb Ga Ga Sb Sb Ga Ga Sb Sb Ga Ga Sb Sb Ga Ga Sb Sb Ga Ga Sb Sb Ga Ga Sb Sb Ga Ga Sb Sb Ga Ga Sb Sb Ga Ga Sb Sb Ga Ga Sb Sb Ga Ga Sb Sb Ga Ga Sb Sb Ga Ga Sb Si Co Al Co Si Si Co Al Co Si Si Co Al Co Si Si Co Al Co Si Si Co Al Co Si Si Co Al Co Si Si Co Al Co Si Si Co Al Co Si Si Co Al Co Si Si Co Al Co Si Si Co Al Co Si Si Co Al Co Si Si Co Al Co Si Si Co Al Co Si Si Co Al Co Si Si Co Al Co Si Si Co Al Co Si Si Co Al Co Si Si Co Al Co Si Si Co Al Co Si Si Co Al Co Si Si Co Al Co Si Si Co Al Co Si Si Co Al Co Si Si Co Al Co Si", "substrate_atoms": 96, "positions_from_the_learned_potential_A": [[2.07, 4.32, 6.54], [-2.16, 7.05, 8.53], [2.17, 5.9, 8.53], [0.0, 2.16, 9.95], [0.0, 6.49, 9.95], [-12.94, 12.96, 11.5], [-0.02, 4.33, 11.49], [2.16, 4.32, 13.03], [-2.16, 4.32, 13.03], [2.16, 2.16, 14.56], [2.16, 6.48, 14.56], [-0.0, 2.16, 16.09], [-0.0, 6.48, 16.09], [-4.32, 4.32, 17.62], [-0.0, 4.32, 17.62], [2.16, 4.32, 19.14], [-2.16, 4.32, 19.14], [2.16, 2.16, 20.67], [-2.16, 2.16, 20.67], [-0.0, 2.16, 22.2], [-0.0, 6.48, 22.2], [-4.32, 4.32, 23.73], [-0.0, 4.32, 23.73], [2.16, 4.32, 25.25], [-2.16, 4.32, 25.25], [-2.2, 6.41, 26.81], [-2.1, 2.18, 26.76], [0.03, 1.96, 28.37], [0.06, 6.12, 28.19], [3.75, 4.55, 30.42], [0.91, 4.04, 29.75], [-2.09, 3.78, 30.5], [-2.25, 8.64, 6.54], [-6.48, 11.37, 8.53], [-2.15, 10.22, 8.53], [-4.32, 6.48, 9.95], [-4.32, 10.81, 9.95], [-4.3, 4.32, 11.5], [-4.34, 8.65, 11.49], [-2.16, 8.64, 13.03], [-6.48, 8.64, 13.03], [-2.16, 6.48, 14.56], [-2.16, 10.8, 14.56], [-4.32, 6.48, 16.09], [-4.32, 10.8, 16.09], [-8.64, 8.64, 17.62], [-4.32, 8.64, 17.62], [-2.16, 8.64, 19.14], [-6.48, 8.64, 19.14], [-2.16, 6.48, 20.67], [-2.16, 10.8, 20.67], [-4.32, 6.48, 22.2], [-4.32, 10.8, 22.2], [-8.64, 8.64, 23.73], [-4.32, 8.64, 23.73], [-2.16, 8.64, 25.25], [-6.48, 8.64, 25.25], [-6.39, 10.84, 26.72], [-6.43, 6.49, 26.86], [-4.33, 6.17, 28.46], [-4.34, 11.36, 28.27], [-0.47, 8.13, 29.77], [-4.16, 7.58, 30.68], [-5.53, 9.97, 30.46], [-6.57, 12.96, 6.54], [2.16, 2.73, 8.53], [-6.47, 14.54, 8.53], [-8.64, 10.8, 9.95], [-8.64, 15.13, 9.95], [-8.62, 8.64, 11.5], [-8.66, 12.97, 11.49], [-6.48, 12.96, 13.03], [-10.8, 12.96, 13.03], [-6.48, 10.8, 14.56], [-6.48, 15.12, 14.56], [-8.64, 10.8, 16.09], [-8.64, 15.12, 16.09], [-0.0, 0.0, 17.62], [-8.64, 12.96, 17.62], [-6.48, 12.96, 19.14], [-10.8, 12.96, 19.14], [-6.48, 10.8, 20.67], [-6.48, 15.12, 20.67], [-8.64, 10.8, 22.2], [-8.64, 15.12, 22.2], [-0.0, 0.0, 23.73], [-8.64, 12.96, 23.73], [-6.48, 12.96, 25.25], [-10.8, 12.96, 25.25], [-10.73, 15.1, 26.83], [-6.49, 15.12, 26.74], [-8.61, 10.94, 28.13], [-8.52, 15.44, 28.49], [-9.05, 9.14, 29.96], [-7.21, 13.92, 30.57], [-9.87, 13.05, 29.59], [-4.59, 4.75, 43.86], [-0.48, 6.81, 43.58], [-2.6, 7.91, 43.46], [-2.81, 5.64, 42.78], [-3.14, 3.32, 42.38], [-1.11, 6.49, 41.42], [-3.2, 7.61, 41.0], [-3.47, 5.31, 40.56], [0.55, 7.32, 40.09], [-1.54, 8.44, 39.73], [-3.81, 7.3, 38.72], [-4.18, 4.96, 38.33], [-0.14, 6.98, 37.88], [-2.15, 8.14, 37.43], [-2.52, 5.8, 37.03], [-0.46, 8.97, 36.06], [-0.82, 6.65, 35.65], [-2.86, 7.78, 35.23], [-3.12, 5.49, 34.77], [0.84, 7.47, 34.36], [-1.46, 6.4, 33.4], [-3.55, 7.43, 32.98], [-5.71, 8.48, 32.7], [0.2, 7.19, 32.12], [-1.83, 8.36, 31.8], [1.46, 5.61, 43.86], [1.24, 3.35, 43.58], [-0.88, 4.45, 43.46], [-1.08, 2.19, 42.78], [2.91, 4.18, 42.38], [0.61, 3.04, 41.42], [-1.47, 4.15, 41.0], [-1.74, 1.86, 40.56], [2.28, 3.87, 40.09], [0.19, 4.98, 39.73], [-2.08, 3.85, 38.72], [1.87, 5.83, 38.33], [1.59, 3.53, 37.88], [-0.42, 4.68, 37.43], [-0.79, 2.34, 37.03], [1.28, 5.53, 36.03], [0.92, 3.18, 35.62], [-1.11, 4.34, 35.22], [-1.39, 2.03, 34.71], [2.58, 4.03, 34.3], [0.32, 2.91, 33.37], [-1.79, 4.03, 33.02], [-3.81, 5.17, 32.44], [1.93, 3.73, 31.91], [-0.03, 4.97, 31.93], [-9.78, 15.12, 43.86], [-9.99, 12.85, 43.58], [0.85, 0.99, 43.46], [-8.0, 16.01, 42.78], [-8.32, 13.69, 42.38], [-10.62, 12.54, 41.42], [0.26, 0.7, 41.0], [-8.66, 15.68, 40.56], [-8.96, 13.37, 40.09], [-11.04, 14.49, 39.73], [-0.35, 0.39, 38.72], [-9.36, 15.33, 38.33], [-9.64, 13.03, 37.88], [-11.66, 14.19, 37.43], [-7.7, 16.16, 37.03], [-9.97, 15.04, 36.03], [-10.34, 12.69, 35.64], [0.61, 0.88, 35.16], [-8.33, 15.87, 34.71], [-8.68, 13.52, 34.33], [-10.93, 12.4, 33.38], [-0.05, 0.54, 32.83], [2.26, 6.05, 32.4], [-9.26, 13.18, 32.02], [-11.24, 14.41, 31.82], [-8.05, 11.66, 43.86], [-8.26, 9.4, 43.58], [-10.38, 10.5, 43.46], [-6.27, 12.56, 42.78], [-6.59, 10.23, 42.38], [-8.89, 9.09, 41.42], [-6.65, 14.52, 41.0], [-6.93, 12.23, 40.56], [-7.23, 9.92, 40.09], [-9.32, 11.03, 39.73], [-7.27, 14.22, 38.72], [-7.63, 11.87, 38.33], [-7.92, 9.57, 37.88], [-9.93, 10.73, 37.43], [-5.97, 12.71, 37.03], [-8.25, 11.58, 36.04], [-8.62, 9.22, 35.63], [-6.32, 14.7, 35.19], [-6.59, 12.38, 34.73], [-6.97, 10.08, 34.38], [-4.91, 13.22, 33.38], [-7.0, 14.36, 32.96], [-8.98, 15.51, 32.41], [-7.65, 9.67, 31.96], [-9.55, 10.93, 31.89], [-6.32, 8.21, 43.86], [-2.21, 10.26, 43.58], [-4.33, 11.36, 43.46], [-4.54, 9.1, 42.78], [-4.86, 6.78, 42.38], [-2.84, 9.95, 41.42], [-4.93, 11.07, 41.0], [-5.2, 8.77, 40.56], [-5.5, 6.46, 40.09], [-3.27, 11.9, 39.73], [-5.54, 10.76, 38.72], [-5.9, 8.42, 38.33], [-1.87, 10.44, 37.88], [-3.88, 11.59, 37.43], [-4.24, 9.25, 37.03], [-6.52, 8.11, 36.05], [-2.57, 10.09, 35.66], [-4.59, 11.24, 35.19], [-4.86, 8.94, 34.79], [-5.19, 6.56, 34.41], [-3.19, 9.76, 33.43], [-5.3, 10.83, 32.92], [-7.28, 12.0, 32.45], [-5.88, 6.27, 32.2], [-3.51, 11.7, 31.82]], "relaxed_positions_A": [[2.07, 4.32, 6.54], [-2.16, 7.05, 8.53], [2.17, 5.9, 8.53], [0.0, 2.16, 9.95], [0.0, 6.49, 9.95], [-12.94, 12.96, 11.5], [-0.02, 4.33, 11.49], [2.16, 4.32, 13.03], [-2.16, 4.32, 13.03], [2.16, 2.16, 14.56], [2.16, 6.48, 14.56], [0.0, 2.16, 16.09], [0.0, 6.48, 16.09], [-4.32, 4.32, 17.62], [0.0, 4.32, 17.62], [2.16, 4.32, 19.14], [-2.16, 4.32, 19.14], [2.16, 2.16, 20.67], [-2.16, 2.16, 20.67], [0.0, 2.16, 22.2], [0.0, 6.48, 22.2], [-4.32, 4.32, 23.73], [0.0, 4.32, 23.73], [2.16, 4.32, 25.25], [-2.16, 4.32, 25.25], [-2.19, 6.41, 26.81], [-2.08, 2.18, 26.77], [0.06, 1.96, 28.37], [0.07, 6.12, 28.19], [3.66, 4.64, 30.45], [0.9, 4.06, 29.76], [-2.09, 3.7, 30.51], [-2.25, 8.64, 6.54], [-6.48, 11.37, 8.53], [-2.15, 10.22, 8.53], [-4.32, 6.48, 9.95], [-4.32, 10.81, 9.95], [-4.3, 4.32, 11.5], [-4.34, 8.65, 11.49], [-2.16, 8.64, 13.03], [-6.48, 8.64, 13.03], [-2.16, 6.48, 14.56], [-2.16, 10.8, 14.56], [-4.32, 6.48, 16.09], [-4.32, 10.8, 16.09], [-8.64, 8.64, 17.62], [-4.32, 8.64, 17.62], [-2.16, 8.64, 19.14], [-6.48, 8.64, 19.14], [-2.16, 6.48, 20.67], [-2.16, 10.8, 20.67], [-4.32, 6.48, 22.2], [-4.32, 10.8, 22.2], [-8.64, 8.64, 23.73], [-4.32, 8.64, 23.73], [-2.16, 8.64, 25.25], [-6.48, 8.64, 25.25], [-6.35, 10.85, 26.74], [-6.4, 6.48, 26.88], [-4.3, 6.15, 28.48], [-4.31, 11.39, 28.32], [-0.48, 8.11, 29.78], [-4.22, 7.55, 30.71], [-5.57, 9.95, 30.44], [-6.57, 12.96, 6.54], [2.16, 2.73, 8.53], [-6.47, 14.54, 8.53], [-8.64, 10.8, 9.95], [-8.64, 15.13, 9.95], [-8.62, 8.64, 11.5], [-8.66, 12.97, 11.49], [-6.48, 12.96, 13.03], [-10.8, 12.96, 13.03], [-6.48, 10.8, 14.56], [-6.48, 15.12, 14.56], [-8.64, 10.8, 16.09], [-8.64, 15.12, 16.09], [0.0, 0.0, 17.62], [-8.64, 12.96, 17.62], [-6.48, 12.96, 19.14], [-10.8, 12.96, 19.14], [-6.48, 10.8, 20.67], [-6.48, 15.12, 20.67], [-8.64, 10.8, 22.2], [-8.64, 15.12, 22.2], [0.0, 0.0, 23.73], [-8.64, 12.96, 23.73], [-6.48, 12.96, 25.25], [-10.8, 12.96, 25.25], [-10.71, 15.1, 26.82], [-6.5, 15.12, 26.74], [-8.6, 11.0, 28.1], [-8.53, 15.47, 28.49], [-9.06, 9.22, 29.93], [-7.23, 13.9, 30.6], [-9.86, 13.11, 29.57], [-4.61, 4.75, 43.89], [-0.5, 6.81, 43.62], [-2.62, 7.91, 43.5], [-2.83, 5.65, 42.82], [-3.15, 3.32, 42.42], [-1.13, 6.49, 41.46], [-3.21, 7.61, 41.04], [-3.49, 5.31, 40.59], [0.53, 7.33, 40.13], [-1.55, 8.44, 39.77], [-3.83, 7.3, 38.76], [-4.19, 4.96, 38.36], [-0.15, 6.98, 37.91], [-2.17, 8.14, 37.46], [-2.53, 5.8, 37.07], [-0.46, 8.98, 36.09], [-0.82, 6.66, 35.68], [-2.86, 7.78, 35.25], [-3.13, 5.5, 34.79], [0.84, 7.48, 34.38], [-1.46, 6.4, 33.43], [-3.56, 7.43, 32.99], [-5.71, 8.49, 32.71], [0.19, 7.21, 32.12], [-1.84, 8.35, 31.82], [1.44, 5.62, 43.89], [1.23, 3.35, 43.62], [-0.89, 4.45, 43.5], [-1.1, 2.19, 42.82], [2.9, 4.18, 42.42], [0.6, 3.04, 41.46], [-1.48, 4.16, 41.04], [-1.76, 1.86, 40.59], [2.26, 3.87, 40.13], [0.17, 4.98, 39.77], [-2.1, 3.85, 38.76], [1.86, 5.83, 38.36], [1.57, 3.53, 37.91], [-0.44, 4.68, 37.46], [-0.8, 2.34, 37.07], [1.28, 5.53, 36.06], [0.91, 3.19, 35.65], [-1.11, 4.34, 35.24], [-1.4, 2.02, 34.73], [2.57, 4.03, 34.32], [0.3, 2.93, 33.4], [-1.81, 4.04, 33.04], [-3.8, 5.18, 32.46], [1.91, 3.72, 31.94], [-0.07, 4.97, 31.95], [-9.79, 15.12, 43.89], [-10.0, 12.86, 43.62], [0.84, 1.0, 43.5], [-8.01, 16.01, 42.82], [-8.34, 13.69, 42.42], [-10.63, 12.54, 41.46], [0.24, 0.7, 41.04], [-8.67, 15.68, 40.59], [-8.97, 13.37, 40.13], [-11.06, 14.49, 39.77], [-0.37, 0.39, 38.76], [-9.38, 15.33, 38.36], [-9.66, 13.03, 37.91], [-11.67, 14.19, 37.46], [-7.72, 16.17, 37.07], [-9.97, 15.05, 36.06], [-10.34, 12.7, 35.66], [0.59, 0.88, 35.2], [-8.34, 15.87, 34.73], [-8.68, 13.52, 34.35], [-10.94, 12.41, 33.41], [-0.06, 0.54, 32.83], [2.25, 6.05, 32.42], [-9.27, 13.16, 32.02], [-11.25, 14.41, 31.85], [-8.06, 11.66, 43.89], [-8.28, 9.4, 43.62], [-10.4, 10.5, 43.5], [-6.28, 12.56, 42.82], [-6.61, 10.23, 42.42], [-8.91, 9.09, 41.46], [-6.67, 14.52, 41.04], [-6.94, 12.23, 40.59], [-7.24, 9.92, 40.13], [-9.33, 11.03, 39.77], [-7.28, 14.22, 38.76], [-7.65, 11.88, 38.36], [-7.93, 9.57, 37.91], [-9.94, 10.73, 37.46], [-5.99, 12.71, 37.07], [-8.25, 11.59, 36.07], [-8.62, 9.22, 35.65], [-6.32, 14.71, 35.22], [-6.6, 12.39, 34.75], [-6.95, 10.09, 34.42], [-4.91, 13.21, 33.41], [-7.0, 14.37, 32.97], [-8.99, 15.51, 32.41], [-7.68, 9.65, 31.95], [-9.56, 10.92, 31.94], [-6.34, 8.21, 43.89], [-2.23, 10.26, 43.62], [-4.35, 11.36, 43.5], [-4.56, 9.1, 42.82], [-4.88, 6.78, 42.42], [-2.86, 9.95, 41.46], [-4.94, 11.07, 41.04], [-5.21, 8.77, 40.59], [-5.51, 6.46, 40.13], [-3.28, 11.9, 39.77], [-5.55, 10.76, 38.76], [-5.92, 8.42, 38.36], [-1.88, 10.44, 37.91], [-3.89, 11.59, 37.46], [-4.26, 9.25, 37.07], [-6.52, 8.11, 36.09], [-2.57, 10.09, 35.69], [-4.59, 11.24, 35.21], [-4.87, 8.95, 34.8], [-5.2, 6.56, 34.44], [-3.19, 9.75, 33.46], [-5.31, 10.83, 32.89], [-7.28, 12.0, 32.47], [-5.87, 6.27, 32.22], [-3.49, 11.68, 31.84]], "largest_force_eV_per_A": 0.021}, "notes_on_the_results": {"warnings": ["The slab of GaSb carries a field, by which its levels are put 0.16 eV higher at the interface than in its middle. The values are less sure for that.", "Alone, the slab of GaSb has states deep in its gap, as a face that isn't fully reconstructed does. Its bare levels, the dipole and the work may therefore be far from a real surface's, and so may the line-up where the crystals hardly bond.", "The joined cell has rearranged, moving an atom of Sb in GaSb by 2.0 Å, and another search could end elsewhere.", "The crystals have begun to react or mix, and the values include that. These atoms have lost at least half of their shortest bonds to their own crystal, and are bonded to the other: 1 Sb of GaSb (from Ga to Co).", "Alone, the slab of GaSb has rearranged, moving an atom of Ga by 2.7 Å. Its bare levels are that slab's, and the work is measured against it."]}, "run_times": ["structure search with the learned potential PET-MAD and D3 (221 atoms): 651 s on 16 vCPUs (AMD EPYC).", "r²SCAN+rVV10 potentials and edges of a bulk crystal in our DFT code (2 atoms): 4 s on 16 vCPUs (AMD EPYC).", "HSE06 band edges of a bulk crystal in our DFT code (2 atoms): 8 s on 16 vCPUs (AMD EPYC).", "r²SCAN+rVV10 relaxation of a slab in our DFT code, 6 runs (96 to 221 atoms): 289 to 4,025 s each on 16 vCPUs (AMD EPYC, Intel Xeon).", "r²SCAN+rVV10 single point of a slab in our DFT code, 2 runs (221 atoms): 451 to 737 s each on 60 vCPUs (Intel Xeon).", "r²SCAN+rVV10 single point of a slab in our DFT code, 3 runs (96 to 125 atoms): 126 to 185 s each on 16 vCPUs (AMD EPYC)."]}